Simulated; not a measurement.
{"subject": "a clean grain boundary", "material": "TaC (rock salt)", "boundary": "Σ3 (112)[1-10] symmetric tilt boundary", "method": "Plane-wave PAW DFT in our DFT code, at 0 K, without vibrations or spin–orbit coupling. The cell is a periodic bicrystal of 52 atoms, with two equivalent boundaries about 12 Å apart. r²SCAN relaxed its atoms (to 0.01 eV/Å, from a shaken start in place of the program's test for saddles) and its third vector, with the other two held at r²SCAN's bulk lattice. The boundary's energy is the bicrystal's excess over the perfect crystal, on the same k-points in the plane. The work of separation is the energy to part one boundary into two faces in 2 times its repeat, so it has no plastic work and no larger reconstruction. The faces are as the cut leaves them, and may keep part of the boundary. They may also be rough, or rebuild within that repeat as they relax. r²SCAN relaxed the faces on a coarser mesh, and their energy is on one as fine as the bicrystal's. Wherever its k-points in the plane aren't the bicrystal's, the work counts from a further single point of the bicrystal on them. The values in PBEsol and RPBE are single points on r²SCAN's structures, scaled evenly to each method's own bulk volume. The bicrystal's mesh has 140 k-points, a Gaussian smearing of 0.15 eV is extrapolated to none, and the smooth cutoff's middle is 450 eV in r²SCAN, 450 eV in PBEsol and 450 eV in RPBE. The search for lower electronic states was on for these energies.", "search": "Potentials only proposed the structures. 526 trials, many with annealing, varied the grains' slide and the boundary's number of atoms, in repeats of up to 2 coincidence cells, at the crystal's own composition. Most ran on the learned potential NEP89, and the learned potential PET-MAD ranked the best. The first two searches, which were independent, ended on the same energy. r²SCAN relaxed 5 candidates, and this is the lowest that ended soundly, or the simplest within 0.003 J/m² plus 0.7% of it. The cut is the weakest that the potential found in 478 trials, in the boundary's own repeat and a larger one. It tried flat and wavy cuts, and others from annealing which side each atom goes to, on a fitted count of broken bonds.", "lab_check": "Our energies of conducting compounds' boundaries have no lab check, as we found no usable measurement.", "our_tests": "These are of samples from all our crystals. Of 62 boundaries searched again, about three times as long and from other seeds, 4 fell by 3 to 5% in energy and no other by over 1%. In 30, grains 1.7 times as thick changed the energy by 1.3% on average (at most 6.5%), and the excess volume by 0.03 Å (10% of its mean). Relaxing 13 again, with no symmetry and the program's own tolerances and test for saddles, left 12 within 0.5%, while one grain of the other transformed. On six, VASP's r²SCAN was within 3% of our DFT code's in the work of separation, and in the energy within 4%, or 0.003 J/m² for a twin of 0.02.", "doubts": ["Its work of separation is an upper bound, as a larger repeat or a further search may find a weaker cut."], "geometry": {"relation": "The upper grain is the lower one turned by 180° about the boundary's normal.", "disorientation_deg": 60, "lower_grain's_directions": {"x": "[1-10]", "y": "[11-1]"}, "r²SCAN_lattice_constants_A": [4.462, 4.462, 4.462], "in_series": ["symmetric tilt about [1-10], at 70.5° (the tilt angle, which is 0° on (001))", "symmetric tilt about [-111], at 60° (the tilt angle, which is 0° on (110))", "the misorientation of the (111) twin, on other planes through [1-10], at 90° (the plane's inclination to (111))"]}, "boundary_energy_J_m2": {"r²SCAN": 2.143, "PBEsol": 2.278, "RPBE": 2.005}, "work_of_separation_J_m2": {"r²SCAN": 4.24, "PBEsol": 4.62, "RPBE": 3.53}, "agreement": "The methods agree on the sign of the boundary's energy, and span 13% of r²SCAN's value. The methods agree on the sign of the work of separation, and span 26% of r²SCAN's value.", "r²SCAN_plain_faces": {"about": "r²SCAN relaxed the perfect crystal's slab, 14 Å thick or more and in its smallest repeat, at the flat cut on this plane that the potential found weakest. Where the grains' planes differ, it's the mean of their two slabs. The work to those faces is the work of that cleaving less the boundary's energy.", "work_of_cleaving_the_perfect_crystal_J_m2": 6.76, "work_of_separation_to_those_faces_J_m2": 4.62}, "r²SCAN_form": {"about": "A bond joins unlike atoms within 2.79 Å, so any between like atoms go uncounted. An atom is disturbed if its nearest shells, of twelve or more atoms, lie, as a root mean square, over a tenth of the shortest bond from their places in either grain. A hole's radius is the distance from its middle to the nearest nucleus. Counts are for one boundary.", "excess_volume_A3_per_A2": 0.4, "repeat_in_coincidence_cells": 1, "repeat's_area_A2": 24.4, "the_boundary's_plane_is": "a mirror", "disturbed_atoms_per_nm2": 41.0, "net_bonds_missing_per_nm2": 8.2, "bonds_cut_in_separation_per_nm2": 24.6, "shortest_distances_A": {"bicrystal": {"C–C": 2.33, "C–Ta": 2.08, "Ta–Ta": 2.68}, "bulk": {"C–C": 3.16, "C–Ta": 2.23, "Ta–Ta": 3.16}}, "roomiest_hole's_radius_A": {"bicrystal": 2.01, "bulk": 1.93}}, "r²SCAN_sites": {"about": "The 8 most disturbed of the boundary's unlike sites, and then the bulk's.", "columns": ["element", "height_over_the_boundary_A", "in_each_repeat", "bonds", "shortest_bond_A", "mean_bond_A", "voronoi_volume_A3", "bader_charge_e"], "rows": [["C", 0.0, 1, 6, 2.31, 2.37, 13.9, -1.77], ["Ta", 0.0, 1, 6, 2.26, 2.31, 13.3, 1.82], ["Ta", 1.34, 2, 5, 2.08, 2.21, 12.1, 1.68], ["C", 1.17, 2, 5, 2.16, 2.2, 11.7, -1.72], ["Ta", 1.94, 2, 6, 2.16, 2.27, 11.6, 2.02], ["C", 1.95, 2, 6, 2.17, 2.25, 11.4, -1.99], ["C", 2.95, 2, 6, 2.08, 2.22, 10.8, -2.01], ["Ta", 2.9, 2, 6, 2.18, 2.22, 11.0, 2.02], ["Ta", "bulk", null, 6, 2.23, 2.23, 11.1, 2.01], ["C", "bulk", null, 6, 2.23, 2.23, 11.1, -2.01]]}, "r²SCAN_other_forms": [{"repeat_in_coincidence_cells": 1, "boundary_energy_J_m2": 2.258, "excess_volume_A3_per_A2": 0.2}, {"repeat_in_coincidence_cells": 2, "boundary_energy_J_m2": 2.594, "excess_volume_A3_per_A2": 0.46}], "r²SCAN_structure": {"about": "The relaxed bicrystal, in Cartesian Å. One boundary lies at z = 12.24, and the other at about 0.", "cell": [[3.155, 0.0, 0.0], [0.0, 7.728, 0.0], [0.0, 0.0, 24.478]], "atoms": ["C 0.79 5.40 0.00", "Ta 0.79 1.45 0.00", "C 2.37 2.58 1.17", "Ta 2.37 6.43 1.34", "Ta 0.79 3.83 1.94", "C 0.79 0.06 1.95", "Ta 2.37 1.26 2.90", "C 2.37 5.12 2.95", "C 0.79 2.59 3.82", "Ta 0.79 6.45 3.88", "Ta 2.37 3.91 4.72", "C 2.37 0.01 4.77", "Ta 0.79 1.30 5.66", "C 0.79 5.14 5.69", "C 2.37 2.59 6.55", "Ta 2.37 6.43 6.58", "C 0.79 7.71 7.47", "Ta 0.79 3.82 7.52", "Ta 2.37 1.28 8.36", "C 2.37 5.14 8.42", "C 0.79 2.61 9.29", "Ta 0.79 6.47 9.34", "C 2.37 7.67 10.29", "Ta 2.37 3.90 10.30", "Ta 0.79 1.30 10.90", "C 0.79 5.15 11.07", "C 2.37 2.33 12.24", "Ta 2.37 6.28 12.24", "C 0.79 5.15 13.41", "Ta 0.79 1.30 13.58", "Ta 2.37 3.90 14.18", "C 2.37 7.67 14.19", "Ta 0.79 6.47 15.14", "C 0.79 2.61 15.19", "C 2.37 5.14 16.06", "Ta 2.37 1.28 16.12", "Ta 0.79 3.82 16.95", "C 0.79 7.71 17.01", "Ta 2.37 6.43 17.90", "C 2.37 2.59 17.93", "C 0.79 5.14 18.79", "Ta 0.79 1.30 18.82", "C 2.37 0.01 19.71", "Ta 2.37 3.91 19.76", "Ta 0.79 6.45 20.59", "C 0.79 2.59 20.66", "C 2.37 5.12 21.53", "Ta 2.37 1.26 21.58", "C 0.79 0.06 22.53", "Ta 0.79 3.83 22.54", "Ta 2.37 6.43 23.14", "C 2.37 2.58 23.31"]}, "run_times": ["search for the boundary's low forms, on the learned potential NEP89 (in LAMMPS) and the learned potential PET-MAD, 2 runs: 307 to 362 s each on 16 vCPUs (AMD EPYC).", "r²SCAN relaxation of the bulk, in our DFT code (2 atoms): 16 s on 16 vCPUs (AMD EPYC).", "r²SCAN relaxation of one form of the boundary, with single points of it and of the perfect crystal, in our DFT code, 5 runs (52 to 108 atoms): 215 to 796 s each on 16 vCPUs (AMD EPYC, Intel Xeon, Intel Xeon 6975P-C).", "r²SCAN single points of the bicrystal and the perfect crystal, in our DFT code, 2 runs (26 to 56 atoms): 987 to 992 s each on 16 vCPUs (Intel Xeon).", "search for the weakest cut, on the learned potential PET-MAD, 2 runs (52 to 104 atoms): 69 to 78 s each on 16 vCPUs (AMD EPYC).", "r²SCAN relaxation and single point of the cleaved cell, in our DFT code, 3 runs (32 to 52 atoms): 237 to 1,150 s each on 16 vCPUs (AMD EPYC, Intel Xeon 6975P-C, Intel Xeon Platinum 8488C).", "search for the weakest cut, by annealing on broken bonds and then on the learned potential PET-MAD, 2 runs (52 to 104 atoms): 98 to 155 s each on 16 vCPUs (AMD EPYC, Intel Xeon).", "r²SCAN relaxation and single point of the cleaved cell, in our DFT code (104 atoms): 103 s on one H100.", "r²SCAN single point of the bicrystal, on the k-points of its wider cleaved cell, in our DFT code (52 atoms): 40 s on one H100.", "PBEsol relaxation of the bulk, in our DFT code (2 atoms): 16 s on 16 vCPUs (AMD EPYC).", "PBEsol single points of the bicrystal and the perfect crystal, in our DFT code (26 atoms): 531 s on 16 vCPUs (AMD EPYC).", "PBEsol single point of the cleaved cell, in our DFT code (104 atoms): 70 s on one H100.", "PBEsol single point of the bicrystal, on the k-points of its wider cleaved cell, in our DFT code (52 atoms): 16 s on one H100.", "RPBE relaxation of the bulk, in our DFT code (2 atoms): 18 s on 16 vCPUs (AMD EPYC).", "RPBE single points of the bicrystal and the perfect crystal, in our DFT code (52 atoms): 455 s on 16 vCPUs (Intel Xeon Platinum 8488C).", "RPBE single point of the cleaved cell, in our DFT code (104 atoms): 33 s on one H100.", "RPBE single point of the bicrystal, on the k-points of its wider cleaved cell, in our DFT code (52 atoms): 19 s on one H100.", "r²SCAN single points of the bicrystal and the perfect crystal, in our DFT code (108 atoms): 1,439 s on 32 vCPUs (AMD EPYC 9755).", "search for the perfect crystal's weakest flat cut, on the learned potential PET-MAD (32 atoms): 33 s on 8 vCPUs (AMD EPYC)."]}